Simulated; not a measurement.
{"formula": "CaRuGa2", "space_group": "Pnma", "property": "pair of antisites", "of": {"defect": "Ga and Ru on each other's sites", "charge": 0}, "method": {"name": "r²SCAN supercell, relaxed in a fixed cell", "program": "dft", "known_error": "It wasn't checked against measurement; in our tests larger cells changed it by up to 0.52 eV, and may change it by more where the two atoms aren't neighbours or leave their sites."}, "notes": ["Two nearby atoms of unlike elements, from among Ca, Ga and Ru, were exchanged in a supercell of 64 atoms that repeats every 11.7 Å, and all atoms were relaxed in the fixed cell."], "structure": {"cell": {"a": 7.362, "b": 6.802, "c": 6.007}, "sites": [["Ca", "4c", 0.0352, 0.25, 0.108], ["Ru", "4c", 0.3589, 0.25, 0.8421], ["Ga", "8d", 0.1549, 0.0524, 0.5884]], "relaxed_in": "r²SCAN", "starting_structure": "a guess, made by putting other elements into another crystal's structure, and relaxing or resizing it with learned potentials"}, "values": {"energy_to_exchange_two_nearby_atoms_eV": 1.41}, "ground_state": {"method": "r²SCAN", "program": "dft", "energy_above_hull_meV_per_atom": 0, "magnetic_order": "none"}, "notes_on_the_results": {"notes": ["The cheapest pair that stays exchanged is Ga–Ru (2.53 Å), whose exchange takes 1.41 eV.", "The mean distance to the atoms that were nearest to each site goes from 2.59 to 2.52 Å with Ru on Ga's site (3 Ga and 2 Ru, which end at 2.40 to 2.65 Å) and from 2.55 to 2.64 Å with Ga on Ru's site (1 Ru and 5 Ga, which end at 2.53 to 2.75 Å).", "A learned potential (PET-OMat) gave DFT its first guesses, and found no other low minimum by pushing the atoms around this pair, leaving aside any in which it goes back. Also relaxed: Ga–Ru (2.59 Å), 0.36 eV higher; Ca–Ga (3.08 Å), 1.05 eV higher; Ca–Ru (2.87 Å), 2.26 eV higher; Ca–Ru (3.55 Å), 2.43 eV higher; Ca–Ru (3.76 Å), 2.78 eV higher. Part of that comparison is only on the relaxation's coarser k-points. Ca–Ru (3.00 Å) doesn't count, since on relaxing one of the two atoms goes back to its own site. Further pairs were relaxed only with that potential, which puts Ca–Ga (3.07 Å), Ca–Ga (3.32 Å), Ca–Ga (3.30 Å) and Ca–Ga (3.51 Å) higher, though it can misrank them."]}, "run_times": {"this_property": ["The learned potential PET-OMat, relaxations of a supercell with an antisite pair, 2 runs (64 atoms): 43 s (9 defect positions) and 44 s (2 defect positions) on 16 vCPUs (AMD EPYC).", "r²SCAN relaxation in a fixed cell, 9 runs (64 atoms, 16 k-points): from 59 s (9 steps) to 3.0 min (7 steps) on 16 vCPUs, summing to 15 min.", "r²SCAN single point, 17 runs: from 13 s (16 atoms, 500 k-points) to 4.3 min (64 atoms, 16 k-points, spin-polarised) on 16 vCPUs, summing to 36 min.", "r²SCAN single point (16 atoms, 64 k-points): 10 s on 4 vCPUs (AMD EPYC).", "Together these used 14 vCPU-hours.", "Its runs, timed or not, include those on the perfect crystal."]}}